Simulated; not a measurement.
{"series": "Pairs of Ge on a site of Ga with a defect on a site of O in β-Ga2O3, at the charge +1", "what_changes": "the partner", "about": "These values are gathered from the members' own records, and the series may have further members that aren't given here. A pair of members is compared in the methods that have both. The methods disagree on it if two put it in opposite orders, each by more than any stated margin, and it's otherwise too close to tell if one is within that margin. Signs are counted likewise. A percentage is null where the mean size is within the margin. Agreement between methods doesn't show that they're right.", "quantities": [{"quantity": "the relaxation volume with the Fermi level tied to the conduction band's edge, in Å³", "methods_and_checks": ["Plane-wave PAW DFT, from supercells' stresses, with each method on its own lattice. Against measurements, and as a share of their mean size, HSE06 missed the volumes of 12 dopants in Si, Ge, GaAs and diamond by 20% on average, the pressure shifts of 16 levels in Si, Ge, GaAs and InP by 19%, and the traceless dipoles of 6 defects in Si and diamond by 26%, with every clear sign right. Most of those levels' shifts are largely the band's own. No other host was checked, and so no oxide or nitride."], "members": [{"member": "C on a site of O", "HSE06": 11.4, "DD-r²SCAN": 11.2, "r²SCAN": 11.3}, {"member": "N on a site of O", "HSE06": 8.4, "DD-r²SCAN": 8.2, "r²SCAN": 8.0}, {"member": "a vacancy of O", "HSE06": 4.4, "DD-r²SCAN": 4.1, "r²SCAN": 4.1}], "agreement": {"margin": 0.7, "all methods": {"on_each_member's_sign": {"agree": 3, "disagree": 0}, "on_each_pair's_order": {"agree": 3, "disagree": 0}}, "DD-r²SCAN against HSE06": {"on_each_member's_sign": {"agree": 3, "disagree": 0}, "on_each_pair's_order": {"agree": 3, "disagree": 0}, "mean_difference": -0.233, "mean_absolute_difference_as_percent_of_the_mean_size": 2.9, "mean_absolute_difference_in_changes_between_members_as_percent_of_their_mean_size": 1.4}, "r²SCAN against HSE06": {"on_each_member's_sign": {"agree": 3, "disagree": 0}, "on_each_pair's_order": {"agree": 3, "disagree": 0}, "mean_difference": -0.267, "mean_absolute_difference_as_percent_of_the_mean_size": 3.3, "mean_absolute_difference_in_changes_between_members_as_percent_of_their_mean_size": 4.3}}}]}